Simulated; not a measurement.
{"formula": "Y4Rh2Zn5", "space_group": "P2/m", "property": "plasma frequency and Fermi velocity", "method": {"name": "r²SCAN", "program": "The DFT code and BoltzTraP2 26.3.1", "known_error": "In our tests on 28 metals, its plasma frequencies missed the measured ones by 13% in the median and were mostly too high, most of all in the magnets Fe and FeSn, at 1.7 and 2.6 times the measured."}, "notes": ["BoltzTraP2 interpolated the bands from 1815 irreducible k-points. The sums over the Fermi surface are at 300 K, without spin–orbit coupling. The plasma frequency is Drude's, unscreened. All electrons are taken to have one mean free path λ, which isn't calculated. Correlations that make electrons heavier are left out."], "structure": {"cell": {"a": 6.983, "b": 3.662, "c": 9.011, "beta": 94.18}, "sites": [["Y", "2m", 0.2575, 0, 0.5532], ["Y", "2m", 0.3244, 0, 0.1355], ["Rh", "2n", 0.4344, 0.5, 0.3484], ["Zn", "1b", 0, 0.5, 0], ["Zn", "2n", 0.0555, 0.5, 0.3022], ["Zn", "2n", 0.293, 0.5, 0.8399]], "relaxed_in": "r²SCAN", "starting_structure": "a guess, made by putting other elements into a known structure and scaling its cell"}, "values": {"plasma_frequency_eV": 4.0, "rms_fermi_velocity_1e5_m_per_s": 4.39, "resistivity_times_mean_free_path_1e-16_ohm_m2": 14.7, "lowest_plasma_frequency_eV": 3.81, "highest_plasma_frequency_eV": 4.21, "resistivity_times_mean_free_path_along_best_axis_1e-16_ohm_m2": 13.8, "resistivity_times_mean_free_path_along_worst_axis_1e-16_ohm_m2": 15.5}, "ground_state": {"method": "r²SCAN", "program": "dft", "energy_above_hull_meV_per_atom": 131, "magnetic_order": "none"}, "notes_on_the_results": {"notes": ["The plasma frequency is 4.21 eV along b, 3.96 at 15° from c and 3.81 at 15° from the normal to the bc plane, with a root mean square of 4.00. On their own k-mesh, these sums have 0.66 states per eV and atom at the Fermi level.", "The resistivity times λ is 13.8 × 10⁻¹⁶ Ω m² along b, 14.8 at 2° from [10−1] and 15.5 at 16° from [101], with a harmonic mean of 14.7."]}, "run_times": {"this_property": ["r²SCAN single point with band energies, 8 runs (11 atoms, 210 k-points): from 11 s (bands at 95 k-points) to 34 s (bands at 908 k-points) on 16 vCPUs (AMD EPYC), summing to 2.9 min.", "BoltzTraP2, band interpolation and Boltzmann transport, 4 runs (11 atoms, 8 bands): from 3 s (95 irreducible k-points) to 18 s (1,815 irreducible k-points) on 4 vCPUs (AMD EPYC), summing to 32 s.", "Together these used 49 vCPU-minutes."]}}